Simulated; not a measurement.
{"material": "P-3m1 Sb₂Te(0001) on P2₁/c SrNb₂O₆(011)", "family": "metals on semiconductors and insulators", "design": {"substrate": "SrNb2O6", "film": "Sb2Te", "fit": 1}, "method": "One abrupt interface between two stoichiometric slabs in vacuum, at 0 K, with the film strained to the substrate. Indices are on the axes of each space group's standard setting. Each crystal was relaxed beforehand in r²SCAN+rVV10 in VASP. The learned potential PET-MAD ranked its faces and endings, and with D3 chose the arrangement, and but for magnetic metals and some other magnets set the film's thinning and inner displacements and each slab's far face, which DFT holds as they are. r²SCAN+rVV10 in our DFT code (PAW, 480 eV, dipole correction) relaxed up to 6 Å on each side of the interface, and the same atoms of each slab alone, for up to three pairs of endings. The values are those of the pair with the highest work of separation less the cost of its two cuts, which is the potential's less what the bare slabs gain in DFT. Band edges are those of the unstrained bulk crystals in HSE06, plus any spin–orbit shift from r²SCAN in VASP, lined up by the atoms' potentials in each slab's middle, and followed to the interface along any field there.", "check_against_measurements": {"summary": "The barriers were compared with published measurements on 249 pairs, whatever face was measured and with a pair's two barriers related by its measured gap, and were 0.45 eV off for electrons and 0.53 for holes (root mean square), with the largest misses on wide gaps. Their differences between two substrates under one metal beat predicting none, though for electrons only narrowly without the gaps of over 5 eV, but those between two metals on one substrate didn't: they were 0.44 eV off against 0.38, though 70% of those measured at 0.2 eV or more had the right sign. The works were compared with those of 62 pairs, mostly from liquid drops on ceramics or glass and then raised by 28% (the median by which the solid metals' calculated surface energies exceed their liquids' measured surface tensions), and were 0.76 J/m² too high on average, most of all on nitrides, SiC and diamond, and their differences were worse than predicting none (1.04 against 0.54 J/m²). The dipole is unchecked. Where two metals' barriers were calculated to differ by 0.65 eV or more, the measured difference was typically a third of that, so a ranking of metals is the calculation's, and may not hold in real contacts. The 25 electron barriers that were calculated at 0.6 eV or less, with 1.5 eV or more for holes, were 0.5 eV too low on average. About a fifth of the library was added after this comparison: most of its magnets, ordered alloys and semimetals, every crystal of over 24 atoms, and those with Pr, Nd or a noble gas. Eleven electron barriers with those metals, seven of them Cr's, were then 0.77 eV off, or 0.43 without Cr on BN, which was 2.2 eV too low. Three more were stopped unfinished.", "properties": {"electron barrier": {"bar": "missed, with an error in a change of substrate of 0.63 eV, against a bar of 0.40 and 1.31 for predicting no change", "least_change_taken_as_resolved": "0.65 eV"}, "hole barrier": {"bar": "missed, with an error in a change of substrate of 0.80 eV, against a bar of 0.40 and 1.71 for predicting no change", "least_change_taken_as_resolved": "0.8 eV"}}, "failed": {"a barrier's change between two metals on one substrate": "an error of 0.44 eV, against a bar of 0.40 and 0.38 for predicting no change", "work of separation": "an error in a change of 1.04 J/m², against a bar of 0.45 and 0.54 for predicting no change"}}, "known_limit": "Against measurements of liquid metals on crystals with a gap, this method's works of separation did worse than predicting no change. They are those of ideal, clean faces, and can be many times the measured ones, above all on diamond, SiC and nitrides.", "warnings": ["Only those faces of SrNb₂O₆ that have small cells were tried, so it may have one of lower energy.", "Nothing tests how far the two crystals would react in time, or whether this interface could be grown. Other faces, endings or oxygen contents can give very different values."], "caution": "Some of these results are doubtful; see the notes after them.", "substrate": {"formula": "SrNb2O6", "space_group": "P2_1/c", "lattice_lengths_A": [7.688, 5.586, 11.003], "face": "(011)", "cells_in_the_ending": 1, "outer_planes_before_relaxing": "Sr, SrO₂ at 0.4 Å, O₃ at 1.2 Å, Nb₂O₅ at 1.6 Å (the cut goes through a plane of Sr₂, and leaves it partly filled, with Sr)", "on_the_relaxed_bare_face": "each element's outermost atom lies at a depth of 0.0 Å for O, 0.0 Å for Sr and 1.3 Å for Nb", "hse06_gap_eV": 4.51, "r2scan_rvv10_gap_without_spin_orbit_coupling_eV": 3.51, "spin_orbit_coupling_included": true, "bare_ionisation_energy_eV": 6.38, "bare_electron_affinity_eV": 1.87}, "film": {"formula": "Sb2Te", "space_group": "P-3m1", "lattice_lengths_A": [4.316, 4.316, 17.768], "face": "(0001)", "cells_in_the_ending": 1, "outer_planes_before_relaxing": "Sb, Sb at 1.5 Å", "on_the_relaxed_bare_face": "each element's outermost atom lies at a depth of 0.0 Å for Sb and 8.1 Å for Te", "note": "The lattice lengths are the unstrained crystal's, and the bare levels the strained film's.", "bare_work_function_eV": 4.33}, "fit": "6 cells of Sb₂Te(0001) on 1 of SrNb₂O₆(011), with [1-100] along [100], in 94.9 Å² and 198 atoms; the film is strained by +2.9% and −4.7% in the plane and +1.8% along its normal", "values": {"electron_barrier_eV": 1.52, "hole_barrier_eV": 2.99, "work_of_separation_J_per_m2": 0.34, "shortest_distance_across_A": 2.57, "interface_dipole_eV": 0.94}, "standard_errors": {"work_of_separation_J_per_m2": 0.01, "electron_barrier_eV": 0.28, "hole_barrier_eV": 0.28, "interface_dipole_eV": 0.21, "shortest_distance_across_A": 0.1}, "definitions": {"electron_barrier_eV": "The substrate's conduction edge less the Fermi level.", "hole_barrier_eV": "The Fermi level less the substrate's valence edge.", "work_of_separation_J_per_m2": "The energy to part the interface into two relaxed slabs, with the film still strained.", "shortest_distance_across_A": "The shortest distance between an atom of the substrate and one of the film.", "interface_dipole_eV": "How far joining raises the film's levels against the substrate's, from where a common vacuum level puts them.", "standard_errors": "Rough allowances for tied endings, a field in a slab, charge in r²SCAN's bands or a semimetal's gap on the k-mesh. They aren't statistical, and leave out the method's own error."}, "search": ["the learned potential PET-MAD, with D3's dispersion, relaxed 64 placings of 4 pairs of endings, and has a work of separation of 0.39 J/m² for this one", "SrNb₂O₆ ends, before relaxing and in one cell of its face, in Sr, SrO₂ at 0.4 Å, O₃ at 1.2 Å, Nb₂O₅ at 1.6 Å (the cut goes through a plane of Sr₂, and leaves it partly filled, with Sr)", "Sb₂Te ends, before relaxing and in one cell of its face, in Sb, Sb at 1.5 Å"], "other_endings": ["in the same DFT with Sb₂Te ending in Te, Sb at 1.7 Å, which ranks 0.01 J/m² behind: electron barrier 2.08 eV, hole barrier 2.43 eV, dipole +0.52 eV and work of separation 0.33 J/m², with a bare work function of 4.46 eV for Sb₂Te and Te–O nearest across (its joined cell's furthest atom, of O, moved 0.60 Å)", "in the same DFT with SrNb₂O₆ ending in another arrangement of the same planes, which ranks 0.04 J/m² behind: electron barrier 1.47 eV, hole barrier 3.04 eV, dipole +1.14 eV and work of separation 0.35 J/m², with a bare ionisation energy of 6.23 eV for SrNb₂O₆ and Sb–O nearest across (its joined cell's furthest atom, of Sr, moved 1.36 Å; less sure, for a rearranged joined cell)", "another pair of endings ties with the first, in this ranking or in the potential's alone, so its values could have come first"], "bonding": "shortest distance across 2.57 Å (Sb–O, the film's atom first); contacts within 1.17 times their covalent radii and 0.7 Å of both atoms' shortest: Sb–Sr 4.2 per nm² at 3.33–3.72 Å", "structure": {"cell_A": [[7.688, 0.0, 0.0], [0.068, 12.339, 0.0], [0.0, 0.0, 50.4]], "symbols": "Sr O Sr O O O O O O O Nb Nb O O Nb O Nb O O Nb O Nb O O Nb Nb O O O O O O O Sr O Sr Sr O Sr O O O O O O O Nb Nb O O Nb O Nb O O Nb O Nb O O Nb Nb O O O O O O O Sr O Sr Sr O Sr O O O O O O O Nb Nb O O Nb O Nb O O Nb O Nb O O Nb Nb O O O O O O O Sr O Sr Sr O Sr O O O O O O O Nb Nb O O Nb O Nb O O Nb O Nb O O Nb Nb O O O O O O O Sr O Sr Te Sb Te Sb Te Sb Sb Sb Sb Te Sb Te Sb Te Sb Sb Sb Sb Te Sb Te Sb Te Sb Sb Sb Sb Te Sb Te Sb Te Sb Sb Sb Sb Te Sb Te Sb Te Sb Sb Sb Sb Te Sb Te Sb Te Sb Sb Sb Sb", "substrate_atoms": 144, "positions_from_the_learned_potential_A": [[1.99, 1.76, 6.68], [3.6, 5.96, 6.66], [2.03, 7.79, 6.91], [0.42, 5.97, 6.66], [2.04, 10.53, 7.16], [3.7, 3.14, 7.54], [0.28, 3.14, 7.54], [4.09, 8.83, 7.86], [7.66, 8.84, 7.84], [5.85, 4.94, 8.2], [3.83, 10.87, 7.94], [0.08, 10.88, 7.94], [0.35, 0.37, 7.77], [3.62, 0.39, 7.8], [0.11, 4.96, 8.08], [5.86, 10.97, 7.72], [3.9, 4.95, 8.09], [5.85, 1.67, 8.82], [2.0, 5.09, 8.8], [4.05, 1.98, 9.3], [2.01, 8.25, 9.46], [0.03, 1.98, 9.32], [4.23, 6.47, 9.63], [7.48, 6.47, 9.62], [0.08, 8.26, 9.69], [4.04, 8.27, 9.7], [1.98, 1.92, 9.38], [0.31, 10.64, 9.73], [3.67, 10.63, 9.73], [7.54, 3.65, 10.09], [4.16, 3.65, 10.08], [5.86, 8.83, 10.07], [7.41, 0.94, 10.91], [5.85, 11.29, 10.97], [4.22, 0.96, 10.91], [5.85, 5.15, 11.2], [2.0, 4.28, 11.23], [3.57, 8.56, 11.65], [2.01, 10.66, 11.67], [0.43, 8.57, 11.65], [1.95, 0.75, 12.4], [3.65, 5.72, 12.53], [0.33, 5.72, 12.54], [4.2, 11.38, 12.79], [7.53, 11.38, 12.8], [5.83, 7.37, 12.86], [3.71, 1.16, 12.87], [7.64, 1.19, 12.9], [0.43, 3.02, 12.99], [3.5, 3.03, 13.02], [7.68, 7.5, 13.17], [5.8, 1.37, 13.19], [3.75, 7.51, 13.22], [5.84, 4.39, 13.69], [1.98, 7.64, 13.82], [4.08, 4.53, 14.3], [2.03, 10.66, 14.32], [0.15, 4.53, 14.34], [4.32, 9.01, 14.49], [7.39, 9.01, 14.52], [0.18, 10.84, 14.61], [4.11, 10.87, 14.64], [1.99, 4.66, 14.65], [0.3, 0.66, 14.72], [3.62, 0.66, 14.72], [7.49, 6.31, 14.98], [4.17, 6.32, 14.98], [5.88, 11.28, 15.11], [7.36, 3.52, 15.87], [5.8, 1.4, 15.88], [4.29, 3.55, 15.89], [5.84, 7.75, 16.23], [1.99, 6.81, 16.26], [3.54, 11.02, 16.6], [1.95, 0.82, 16.61], [0.46, 11.04, 16.62], [1.95, 3.28, 17.38], [3.65, 8.24, 17.51], [0.33, 8.25, 17.52], [4.14, 1.57, 17.77], [7.46, 1.57, 17.78], [5.83, 9.9, 17.84], [3.71, 3.69, 17.85], [7.64, 3.72, 17.88], [0.43, 5.55, 17.97], [3.5, 5.56, 18.0], [7.68, 10.03, 18.15], [5.8, 3.9, 18.17], [3.75, 10.04, 18.2], [5.84, 6.92, 18.67], [1.98, 10.17, 18.8], [4.08, 7.06, 19.28], [1.96, 0.85, 19.3], [0.15, 7.06, 19.32], [4.32, 11.53, 19.47], [7.39, 11.54, 19.5], [0.11, 1.03, 19.59], [4.04, 1.06, 19.62], [1.99, 7.19, 19.63], [0.3, 3.19, 19.7], [3.62, 3.19, 19.7], [7.49, 8.84, 19.96], [4.17, 8.85, 19.96], [5.81, 1.47, 20.09], [7.39, 5.99, 20.83], [5.82, 3.9, 20.82], [4.25, 6.0, 20.84], [5.82, 10.27, 21.27], [1.98, 9.41, 21.28], [3.52, 1.26, 21.58], [1.97, 3.29, 21.53], [0.36, 1.27, 21.59], [1.96, 5.75, 22.4], [3.66, 10.88, 22.44], [0.28, 10.88, 22.46], [4.14, 3.96, 22.75], [7.53, 3.95, 22.78], [5.78, 0.27, 23.06], [3.79, 6.3, 22.78], [0.07, 6.31, 22.8], [0.36, 8.1, 22.89], [3.57, 8.11, 22.9], [0.01, 0.25, 23.16], [5.81, 6.34, 23.01], [3.68, 0.24, 23.19], [5.82, 9.44, 23.73], [1.9, 0.51, 23.69], [3.93, 9.63, 24.41], [1.98, 3.59, 24.76], [7.72, 9.65, 24.4], [4.15, 1.83, 24.59], [7.42, 1.85, 24.63], [0.06, 3.69, 24.57], [4.0, 3.7, 24.54], [1.96, 9.63, 24.39], [0.19, 5.75, 24.64], [3.73, 5.74, 24.62], [7.51, 11.42, 24.97], [4.14, 11.43, 24.96], [5.8, 4.03, 25.27], [7.38, 8.65, 25.9], [5.8, 6.79, 25.5], [4.21, 8.65, 25.89], [5.77, 0.53, 25.86], [3.75, 4.34, 43.74], [2.44, 6.4, 42.05], [1.06, 4.35, 40.07], [3.5, 4.36, 38.12], [2.21, 6.42, 36.41], [1.01, 4.35, 33.78], [3.5, 4.37, 32.26], [2.08, 6.47, 29.93], [0.76, 4.38, 28.4], [3.78, 8.45, 43.74], [2.47, 10.52, 42.05], [1.08, 8.46, 40.07], [3.52, 8.47, 38.12], [2.23, 10.53, 36.41], [1.03, 8.47, 33.78], [3.54, 8.47, 32.25], [2.18, 10.48, 29.83], [0.85, 8.47, 28.11], [7.61, 6.39, 43.74], [6.3, 8.46, 42.05], [4.91, 6.4, 40.07], [7.36, 6.41, 38.12], [6.07, 8.47, 36.41], [4.86, 6.41, 33.78], [7.37, 6.42, 32.26], [6.1, 8.5, 29.82], [4.62, 6.38, 28.56], [3.73, 0.22, 43.74], [2.42, 2.29, 42.05], [1.03, 0.23, 40.07], [3.48, 0.24, 38.12], [2.19, 2.3, 36.41], [0.98, 0.24, 33.78], [3.49, 0.24, 32.24], [2.06, 2.31, 29.95], [0.78, 0.26, 28.38], [7.63, 10.51, 43.74], [6.25, 0.23, 42.05], [4.93, 10.52, 40.07], [7.38, 10.52, 38.12], [6.02, 0.25, 36.41], [4.88, 10.52, 33.78], [7.4, 10.53, 32.25], [5.94, 0.22, 29.94], [4.69, 10.51, 28.31], [7.59, 2.28, 43.74], [6.28, 4.35, 42.05], [4.89, 2.29, 40.07], [7.34, 2.3, 38.12], [6.04, 4.36, 36.41], [4.84, 2.3, 33.78], [7.34, 2.29, 32.27], [6.0, 4.36, 30.03], [4.59, 2.37, 28.51]], "relaxed_positions_A": [[1.99, 1.76, 6.68], [3.6, 5.96, 6.66], [2.03, 7.79, 6.91], [0.42, 5.97, 6.66], [2.04, 10.53, 7.16], [3.7, 3.14, 7.54], [0.28, 3.14, 7.54], [4.09, 8.83, 7.86], [7.66, 8.84, 7.84], [5.85, 4.94, 8.2], [3.83, 10.87, 7.94], [0.08, 10.88, 7.94], [0.35, 0.37, 7.77], [3.62, 0.39, 7.8], [0.11, 4.96, 8.08], [5.86, 10.97, 7.72], [3.9, 4.95, 8.09], [5.85, 1.67, 8.82], [2.0, 5.09, 8.8], [4.05, 1.98, 9.3], [2.01, 8.25, 9.46], [0.03, 1.98, 9.32], [4.23, 6.47, 9.63], [7.48, 6.47, 9.62], [0.08, 8.26, 9.69], [4.04, 8.27, 9.7], [1.98, 1.92, 9.38], [0.31, 10.64, 9.73], [3.67, 10.63, 9.73], [7.54, 3.65, 10.09], [4.16, 3.65, 10.08], [5.86, 8.83, 10.07], [7.41, 0.94, 10.91], [5.85, 11.29, 10.97], [4.22, 0.96, 10.91], [5.85, 5.15, 11.2], [2.0, 4.28, 11.23], [3.57, 8.56, 11.65], [2.01, 10.66, 11.67], [0.43, 8.57, 11.65], [1.95, 0.75, 12.4], [3.65, 5.72, 12.53], [0.33, 5.72, 12.54], [4.2, 11.38, 12.79], [7.53, 11.38, 12.8], [5.83, 7.37, 12.86], [3.71, 1.16, 12.87], [7.64, 1.19, 12.9], [0.43, 3.02, 12.99], [3.5, 3.03, 13.02], [7.68, 7.5, 13.17], [5.8, 1.37, 13.19], [3.75, 7.51, 13.22], [5.84, 4.39, 13.69], [1.98, 7.64, 13.82], [4.08, 4.53, 14.3], [2.03, 10.66, 14.32], [0.15, 4.53, 14.34], [4.32, 9.01, 14.49], [7.39, 9.01, 14.52], [0.18, 10.84, 14.61], [4.11, 10.87, 14.64], [1.99, 4.66, 14.65], [0.3, 0.66, 14.72], [3.62, 0.66, 14.72], [7.49, 6.31, 14.98], [4.17, 6.32, 14.98], [5.88, 11.28, 15.11], [7.36, 3.52, 15.87], [5.8, 1.4, 15.88], [4.29, 3.55, 15.89], [5.84, 7.75, 16.23], [1.99, 6.81, 16.26], [3.54, 11.02, 16.6], [1.95, 0.82, 16.61], [0.46, 11.04, 16.62], [1.95, 3.28, 17.38], [3.65, 8.24, 17.51], [0.33, 8.25, 17.52], [4.14, 1.57, 17.77], [7.46, 1.57, 17.78], [5.83, 9.9, 17.84], [3.71, 3.69, 17.85], [7.64, 3.72, 17.88], [0.43, 5.55, 17.97], [3.5, 5.56, 18.0], [7.68, 10.03, 18.15], [5.8, 3.9, 18.17], [3.75, 10.04, 18.2], [5.84, 6.92, 18.67], [1.98, 10.17, 18.8], [4.08, 7.06, 19.28], [1.96, 0.85, 19.3], [0.15, 7.06, 19.32], [4.32, 11.53, 19.47], [7.39, 11.54, 19.5], [0.11, 1.03, 19.59], [4.04, 1.06, 19.62], [1.99, 7.19, 19.63], [0.3, 3.19, 19.7], [3.62, 3.19, 19.7], [7.49, 8.84, 19.96], [4.17, 8.85, 19.96], [5.81, 1.47, 20.09], [7.39, 6.0, 20.84], [5.82, 3.9, 20.85], [4.26, 6.01, 20.84], [5.82, 10.27, 21.28], [1.98, 9.42, 21.29], [3.51, 1.26, 21.58], [1.97, 3.31, 21.52], [0.36, 1.28, 21.59], [1.96, 5.77, 22.4], [3.67, 10.89, 22.45], [0.27, 10.89, 22.46], [4.12, 3.98, 22.77], [7.54, 3.98, 22.8], [5.77, 0.28, 23.05], [3.8, 6.3, 22.8], [0.07, 6.31, 22.81], [0.34, 8.11, 22.9], [3.59, 8.11, 22.9], [0.01, 0.27, 23.17], [5.81, 6.33, 23.02], [3.69, 0.26, 23.2], [5.81, 9.45, 23.73], [1.9, 0.54, 23.7], [3.92, 9.64, 24.41], [1.98, 3.6, 24.84], [7.72, 9.66, 24.39], [4.16, 1.85, 24.57], [7.41, 1.87, 24.61], [0.04, 3.71, 24.59], [3.97, 3.71, 24.57], [1.96, 9.65, 24.36], [0.19, 5.76, 24.66], [3.73, 5.75, 24.64], [7.52, 11.45, 24.96], [4.13, 11.45, 24.96], [5.8, 4.03, 25.3], [7.39, 8.68, 25.89], [5.8, 6.81, 25.52], [4.19, 8.67, 25.9], [5.76, 0.55, 25.85], [3.77, 4.28, 43.82], [2.46, 6.34, 42.13], [1.07, 4.29, 40.15], [3.51, 4.3, 38.21], [2.22, 6.36, 36.5], [1.02, 4.29, 33.87], [3.54, 4.3, 32.34], [2.06, 6.41, 30.0], [0.77, 4.33, 28.44], [3.79, 8.39, 43.82], [2.48, 10.46, 42.13], [1.09, 8.4, 40.15], [3.54, 8.41, 38.21], [2.24, 10.47, 36.5], [1.04, 8.41, 33.87], [3.57, 8.41, 32.33], [2.17, 10.43, 29.81], [0.9, 8.38, 28.15], [7.62, 6.33, 43.82], [6.31, 8.4, 42.13], [4.92, 6.34, 40.15], [7.37, 6.35, 38.21], [6.08, 8.41, 36.5], [4.87, 6.35, 33.87], [7.4, 6.36, 32.34], [6.09, 8.45, 29.81], [4.61, 6.31, 28.59], [3.74, 0.16, 43.82], [2.43, 2.23, 42.13], [1.04, 0.17, 40.15], [3.49, 0.18, 38.21], [2.2, 2.24, 36.5], [1.0, 0.18, 33.87], [3.52, 0.18, 32.32], [2.03, 2.24, 29.98], [0.8, 0.21, 28.36], [7.64, 10.45, 43.82], [6.27, 0.17, 42.13], [4.95, 10.46, 40.15], [7.39, 10.46, 38.21], [6.03, 0.19, 36.5], [4.9, 10.46, 33.87], [7.42, 10.47, 32.33], [5.94, 0.14, 29.94], [4.71, 10.45, 28.28], [7.6, 2.22, 43.82], [6.29, 4.29, 42.13], [4.9, 2.23, 40.15], [7.35, 2.24, 38.21], [6.05, 4.3, 36.5], [4.85, 2.24, 33.87], [7.37, 2.23, 32.34], [6.0, 4.31, 30.08], [4.6, 2.31, 28.56]], "largest_force_eV_per_A": 0.098}, "notes_on_the_results": {"warnings": ["SrNb₂O₆'s bare levels, and so the dipole, are those of its partly filled plane, and may be far from a real surface's. So may the line-up, where the crystals hardly bond.", "Sb₂Te has few states at its Fermi level, which its faces, strain or doping can therefore move, and it's calculated without spin–orbit coupling."]}, "run_times": ["structure search with the learned potential PET-MAD and D3 (198 atoms): 564 s on 16 vCPUs (AMD EPYC).", "r²SCAN+rVV10 potentials and edges of a bulk crystal in our DFT code (36 atoms): 17 s on 16 vCPUs (AMD EPYC).", "HSE06 band edges of a bulk crystal in our DFT code (36 atoms): 12 s on 60 vCPUs (AMD EPYC).", "r²SCAN+rVV10 relaxation of a slab in our DFT code, 7 runs (54 to 198 atoms): 54 to 2,897 s each on 16 vCPUs (AMD EPYC, Intel Xeon).", "r²SCAN+rVV10 single point of a slab in our DFT code, 5 runs (144 to 198 atoms): 280 to 1,538 s each on 60 vCPUs (Intel Xeon).", "r²SCAN+rVV10 single point of a slab in our DFT code, 2 runs (54 atoms): 80 to 163 s each on 16 vCPUs (AMD EPYC, Intel Xeon)."]}